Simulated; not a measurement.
{"series": "Diffusion of H as an interstitial along grain boundaries of CuAl2 (θ phase)", "what_changes": "the boundary", "about": "These values are gathered from the members' own records, and the series may have further members that aren't given here. A pair of members is compared in the methods that have both. The methods disagree on it if two put it in opposite orders, each by more than any stated margin, and it's otherwise too close to tell if one is within that margin. Signs are counted likewise. A percentage is null where the mean size is within the margin. Agreement between methods doesn't show that they're right.", "quantities": [{"quantity": "migration barrier in the easiest direction, in eV", "methods_and_checks": ["r²SCAN forms and saddles in the DFT code, from a learned potential's search, with the other methods as single points on those structures, scaled to their own lattices. They're at 0 K, with one defect in a small periodic cell. Each migration barrier counts from the lowest state in its own cell, so a boundary that binds the mover can have a higher one than the crystal and still carry more. A migration barrier leaves out the cost of forming the defect. Antisites weren't sought beside a guest, while one of the host's own defects stands for any small group that was found with that atom less or more. Too few measurements could be compared to pass or fail our migration barriers in conducting compounds. The mean error of r²SCAN was 1.56 eV for 3 loosely measured activation energies of guests in films of TiN (205% of their size, with all of ours too high). Such measurements disagree widely, and a film may have open gaps between its grains."], "members": [{"member": "(101)[010] symmetric tilt boundary", "r²SCAN": 0.71, "PBEsol": 0.56, "RPBE": 0.6}, {"member": "(112)[1-10] symmetric tilt boundary", "r²SCAN": 0.71, "PBEsol": 0.52, "RPBE": 0.6}, {"member": "Σ5 (310)[001] symmetric tilt boundary", "note": "For H as an interstitial, at the boundary: in PBEsol, the point that the search took for its top along [001] lies under its lowest form or another point of that route, so no barrier is given, nor any value that this route might decide.", "r²SCAN": 0.09, "RPBE": 0.12}, {"member": "(211) twin boundary", "r²SCAN": 0.58, "PBEsol": 0.45, "RPBE": 0.48}], "agreement": {"margin": 0.05, "all methods": {"on_each_member's_sign": {"agree": 4, "disagree": 0}, "on_each_pair's_order": {"agree": 5, "disagree": 0, "too_close_to_tell": 1}}, "RPBE against r²SCAN": {"on_each_member's_sign": {"agree": 4, "disagree": 0}, "on_each_pair's_order": {"agree": 5, "disagree": 0, "too_close_to_tell": 1}, "mean_difference": -0.0725, "mean_absolute_difference_as_percent_of_the_mean_size": 16.7, "mean_absolute_difference_in_changes_between_members_as_percent_of_their_mean_size": 21.6}, "PBEsol against r²SCAN": {"on_each_member's_sign": {"agree": 3, "disagree": 0}, "on_each_pair's_order": {"agree": 2, "disagree": 0, "too_close_to_tell": 1}, "mean_difference": -0.157, "mean_absolute_difference_as_percent_of_the_mean_size": 23.5, "mean_absolute_difference_in_changes_between_members_as_percent_of_their_mean_size": 46.2}}}, {"quantity": "segregation energy of the lowest state, in eV (negative where it's bound)", "methods_and_checks": ["r²SCAN forms and saddles in the DFT code, from a learned potential's search, with the other methods as single points on those structures, scaled to their own lattices. They're at 0 K, with one defect in a small periodic cell. Each migration barrier counts from the lowest state in its own cell, so a boundary that binds the mover can have a higher one than the crystal and still carry more. A migration barrier leaves out the cost of forming the defect. Antisites weren't sought beside a guest, while one of the host's own defects stands for any small group that was found with that atom less or more. Too few measurements could be compared to pass or fail our migration barriers in conducting compounds. The mean error of r²SCAN was 1.56 eV for 3 loosely measured activation energies of guests in films of TiN (205% of their size, with all of ours too high). Such measurements disagree widely, and a film may have open gaps between its grains."], "members": [{"member": "(101)[010] symmetric tilt boundary", "r²SCAN": -0.13, "PBEsol": -0.08, "RPBE": -0.06}, {"member": "(112)[1-10] symmetric tilt boundary", "r²SCAN": -0.13, "PBEsol": -0.09, "RPBE": -0.05}, {"member": "Σ5 (310)[001] symmetric tilt boundary", "note": "For H as an interstitial, at the boundary: in PBEsol, the point that the search took for its top along [001] lies under its lowest form or another point of that route, so no barrier is given, nor any value that this route might decide.", "r²SCAN": 0.02, "PBEsol": 0.0, "RPBE": 0.02}, {"member": "(211) twin boundary", "r²SCAN": -0.12, "PBEsol": -0.11, "RPBE": -0.05}], "agreement": {"margin": 0.05, "all methods": {"on_each_member's_sign": {"agree": 1, "disagree": 0, "too_close_to_tell": 3}, "on_each_pair's_order": {"agree": 3, "disagree": 0, "too_close_to_tell": 3}}, "PBEsol against r²SCAN": {"on_each_member's_sign": {"agree": 3, "disagree": 0, "too_close_to_tell": 1}, "on_each_pair's_order": {"agree": 3, "disagree": 0, "too_close_to_tell": 3}, "mean_difference": 0.02, "mean_absolute_difference_as_percent_of_the_mean_size": 30.0, "mean_absolute_difference_in_changes_between_members_as_percent_of_their_mean_size": 52.2}, "RPBE against r²SCAN": {"on_each_member's_sign": {"agree": 1, "disagree": 0, "too_close_to_tell": 3}, "on_each_pair's_order": {"agree": 3, "disagree": 0, "too_close_to_tell": 3}, "mean_difference": 0.055, "mean_absolute_difference_as_percent_of_the_mean_size": 55.0, "mean_absolute_difference_in_changes_between_members_as_percent_of_their_mean_size": 52.2}}}, {"quantity": "migration barrier in the easiest direction less the perfect crystal's, in eV", "methods_and_checks": ["r²SCAN forms and saddles in the DFT code, from a learned potential's search, with the other methods as single points on those structures, scaled to their own lattices. They're at 0 K, with one defect in a small periodic cell. Each migration barrier counts from the lowest state in its own cell, so a boundary that binds the mover can have a higher one than the crystal and still carry more. A migration barrier leaves out the cost of forming the defect. Antisites weren't sought beside a guest, while one of the host's own defects stands for any small group that was found with that atom less or more. Too few measurements could be compared to pass or fail our migration barriers in conducting compounds. The mean error of r²SCAN was 1.56 eV for 3 loosely measured activation energies of guests in films of TiN (205% of their size, with all of ours too high). Such measurements disagree widely, and a film may have open gaps between its grains."], "members": [{"member": "(101)[010] symmetric tilt boundary", "r²SCAN": 0.62, "PBEsol": 0.56, "RPBE": 0.48}, {"member": "(112)[1-10] symmetric tilt boundary", "r²SCAN": 0.61, "PBEsol": 0.52, "RPBE": 0.48}, {"member": "Σ5 (310)[001] symmetric tilt boundary", "note": "For H as an interstitial, at the boundary: in PBEsol, the point that the search took for its top along [001] lies under its lowest form or another point of that route, so no barrier is given, nor any value that this route might decide.", "r²SCAN": -0.01, "RPBE": 0.0}, {"member": "(211) twin boundary", "r²SCAN": 0.48, "PBEsol": 0.45, "RPBE": 0.36}], "agreement": {"margin": 0.05, "all methods": {"on_each_member's_sign": {"agree": 3, "disagree": 0, "too_close_to_tell": 1}, "on_each_pair's_order": {"agree": 5, "disagree": 0, "too_close_to_tell": 1}}, "RPBE against r²SCAN": {"on_each_member's_sign": {"agree": 3, "disagree": 0, "too_close_to_tell": 1}, "on_each_pair's_order": {"agree": 5, "disagree": 0, "too_close_to_tell": 1}, "mean_difference": -0.095, "mean_absolute_difference_as_percent_of_the_mean_size": 23.3, "mean_absolute_difference_in_changes_between_members_as_percent_of_their_mean_size": 22.8}, "PBEsol against r²SCAN": {"on_each_member's_sign": {"agree": 3, "disagree": 0}, "on_each_pair's_order": {"agree": 2, "disagree": 0, "too_close_to_tell": 1}, "mean_difference": -0.06, "mean_absolute_difference_as_percent_of_the_mean_size": 10.5, "mean_absolute_difference_in_changes_between_members_as_percent_of_their_mean_size": 42.9}}}, {"quantity": "activation energy of that mover's dilute flux in the easiest direction less the perfect crystal's, in eV (with the segregation energy counted)", "methods_and_checks": ["r²SCAN forms and saddles in the DFT code, from a learned potential's search, with the other methods as single points on those structures, scaled to their own lattices. They're at 0 K, with one defect in a small periodic cell. Each migration barrier counts from the lowest state in its own cell, so a boundary that binds the mover can have a higher one than the crystal and still carry more. A migration barrier leaves out the cost of forming the defect. Antisites weren't sought beside a guest, while one of the host's own defects stands for any small group that was found with that atom less or more. Too few measurements could be compared to pass or fail our migration barriers in conducting compounds. The mean error of r²SCAN was 1.56 eV for 3 loosely measured activation energies of guests in films of TiN (205% of their size, with all of ours too high). Such measurements disagree widely, and a film may have open gaps between its grains."], "members": [{"member": "(101)[010] symmetric tilt boundary", "r²SCAN": 0.48, "PBEsol": 0.48, "RPBE": 0.42}, {"member": "(112)[1-10] symmetric tilt boundary", "r²SCAN": 0.48, "PBEsol": 0.43, "RPBE": 0.43}, {"member": "Σ5 (310)[001] symmetric tilt boundary", "note": "For H as an interstitial, at the boundary: in PBEsol, the point that the search took for its top along [001] lies under its lowest form or another point of that route, so no barrier is given, nor any value that this route might decide.", "r²SCAN": 0.01, "RPBE": 0.02}, {"member": "(211) twin boundary", "r²SCAN": 0.36, "PBEsol": 0.34, "RPBE": 0.31}], "agreement": {"margin": 0.05, "all methods": {"on_each_member's_sign": {"agree": 3, "disagree": 0, "too_close_to_tell": 1}, "on_each_pair's_order": {"agree": 5, "disagree": 0, "too_close_to_tell": 1}}, "RPBE against r²SCAN": {"on_each_member's_sign": {"agree": 3, "disagree": 0, "too_close_to_tell": 1}, "on_each_pair's_order": {"agree": 5, "disagree": 0, "too_close_to_tell": 1}, "mean_difference": -0.0375, "mean_absolute_difference_as_percent_of_the_mean_size": 12.8, "mean_absolute_difference_in_changes_between_members_as_percent_of_their_mean_size": 13.7}, "PBEsol against r²SCAN": {"on_each_member's_sign": {"agree": 3, "disagree": 0}, "on_each_pair's_order": {"agree": 2, "disagree": 0, "too_close_to_tell": 1}, "mean_difference": -0.0233, "mean_absolute_difference_as_percent_of_the_mean_size": 5.3, "mean_absolute_difference_in_changes_between_members_as_percent_of_their_mean_size": 41.7}}}]}